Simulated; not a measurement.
{"material": "R-3m LaCuO₂(01-12) on F-43m InP(100)", "family": "junctions of semiconductors and insulators", "design": {"substrate": "InP", "film": "LaCuO2", "fit": 1}, "method": "One abrupt interface between two stoichiometric slabs in vacuum, at 0 K, with the film strained to the substrate. Indices are on the axes of each space group's standard setting. Each crystal was relaxed beforehand in r²SCAN+rVV10 in VASP. The learned potential PET-MAD ranked its faces and endings, and with D3 chose the arrangement, and but for magnetic metals and some other magnets set the film's thinning and inner displacements and each slab's far face, which DFT holds as they are. r²SCAN+rVV10 in our DFT code (PAW, 480 eV, dipole correction) relaxed up to 6 Å on each side of the interface, and the same atoms of each slab alone, for up to three pairs of endings. The values are those of the pair with the highest work of separation less the cost of its two cuts, which is the potential's less what the bare slabs gain in DFT. Band edges are those of the unstrained bulk crystals in HSE06, plus any spin–orbit shift from r²SCAN in VASP, lined up by the atoms' potentials in each slab's middle, and followed to the interface along any field there.", "check_against_measurements": {"summary": "The valence offsets were compared with published measurements on 103 pairs, whatever face was measured, and the conduction offsets on 40, many of them derived from measured gaps. They were 0.91 and 0.93 eV off (root mean square). Half of the valence offsets were within 0.38 eV, but 19 missed by over 1 eV, and the worst by 3.9 eV. Sorted afterwards, those with a face that is said to be made neutral by a partly filled plane, or with a warning of a field, did no better than predicting no change, and those with a gap of over 6 eV were about 1.2 eV off. The work and the dipole are unchecked. About a fifth of the library was added after this comparison: most of its magnets, ordered alloys and semimetals, every crystal of over 24 atoms, and those with Pr, Nd or a noble gas.", "properties": {"valence offset": {"bar": "missed, with a mean error in a change of 0.92 eV, against a bar of 0.35 and 1.76 for predicting no change", "least_change_taken_as_resolved": "0.95 eV"}, "conduction offset": {"bar": "missed, with a mean error in a change of 0.70 eV, against a bar of 0.35 and 1.42 for predicting no change", "least_change_taken_as_resolved": "0.95 eV"}}}, "known_limit": "Our DFT code often warns that a k-mesh, which is shifted off Γ, lacks the crystal's symmetry. For 107 bulk crystals with that warning, the HSE06 gaps were within 0.1 eV of VASP's. Its effect on the slabs is untested.", "warnings": ["Nothing tests how far the two crystals would react in time, or whether this interface could be grown. Other faces, endings or oxygen contents can give very different values."], "caution": "Some of these results are doubtful; see the notes after them.", "substrate": {"formula": "InP", "space_group": "F-43m", "lattice_lengths_A": [5.886, 5.886, 5.886], "face": "(100)", "cells_in_the_ending": 2, "outer_planes_before_relaxing": "In, P₂ at 1.5 Å, In₂ at 2.9 Å", "on_the_relaxed_bare_face": "each element's outermost atom lies at a depth of 0.0 Å for In and 0.3 Å for P", "hse06_gap_eV": 1.38, "r2scan_rvv10_gap_without_spin_orbit_coupling_eV": 1.06, "spin_orbit_coupling_included": true, "bare_ionisation_energy_eV": 5.14, "bare_electron_affinity_eV": 3.76}, "film": {"formula": "LaCuO2", "space_group": "R-3m", "lattice_lengths_A": [3.832, 3.832, 16.906], "face": "(01-12)", "cells_in_the_ending": 1, "outer_planes_before_relaxing": "O, LaCu at 0.7 Å, O at 1.3 Å", "on_the_relaxed_bare_face": "each element's outermost atom lies at a depth of 0.0 Å for O, 0.6 Å for La and 0.6 Å for Cu", "note": "The lattice lengths are the unstrained crystal's, and the bare levels the strained film's.", "hse06_gap_eV": 3.82, "r2scan_rvv10_gap_without_spin_orbit_coupling_eV": 2.72, "spin_orbit_coupling_included": true, "bare_ionisation_energy_eV": 5.41, "bare_electron_affinity_eV": 1.59}, "fit": "3 cells of LaCuO₂(01-12) on 4 of InP(100), with [01-1-1] along [001], in 69.3 Å² and 136 atoms; the film is strained by +2.4% and −2.8% in the plane and +0.7% along its normal", "values": {"valence_offset_eV": -1.49, "conduction_offset_eV": 0.94, "work_of_separation_J_per_m2": 0.9, "shortest_distance_across_A": 2.2, "interface_dipole_eV": -1.22, "alignment": "straddling (type I), with the lower conduction edge in InP and the higher valence edge in InP"}, "standard_errors": {}, "definitions": {"valence_offset_eV": "The film's valence edge less the substrate's.", "conduction_offset_eV": "The film's conduction edge less the substrate's.", "work_of_separation_J_per_m2": "The energy to part the interface into two relaxed slabs, with the film still strained.", "shortest_distance_across_A": "The shortest distance between an atom of the substrate and one of the film.", "interface_dipole_eV": "How far joining raises the film's levels against the substrate's, from where a common vacuum level puts them."}, "search": ["the learned potential PET-MAD, with D3's dispersion, relaxed 32 placings of 2 pairs of endings, and has a work of separation of 0.96 J/m² for this one", "InP(100) is made neutral by a partly filled outer plane, and ends, before relaxing and in 2 cells of its face, in In, P₂ at 1.5 Å, In₂ at 2.9 Å", "LaCuO₂ ends, before relaxing and in one cell of its face, in O, LaCu at 0.7 Å, O at 1.3 Å"], "other_endings": ["in the same DFT with InP ending in P, In₂ at 1.5 Å, P₂ at 2.9 Å, which ranks 0.40 J/m² behind: valence offset −1.29 eV, conduction offset +1.14 eV, dipole −1.78 eV and work of separation 0.84 J/m², with a bare ionisation energy of 5.90 eV for InP and O–P nearest across (its joined cell's furthest atom, of In, moved 0.98 Å; less sure, for states deep in a bare slab's gap and a rearranged bare slab)"], "bonding": "shortest distance across 2.20 Å (O–In, the film's atom first); contacts within 1.17 times their covalent radii and 0.7 Å of both atoms' shortest: O–In 2.9 per nm² at 2.20–2.21 Å, Cu–In 2.9 per nm² at 2.77–2.89 Å, La–P 4.3 per nm² at 3.24–3.31 Å", "structure": {"cell_A": [[4.162, 4.162, 0.0], [-8.324, 8.324, 0.0], [0.0, 0.0, 53.76]], "symbols": "In P P In In P P In In P P In In P P In In P P In In P P In In P P In In P P In In P P In In P P In In P P In In P P In In P P In In P P In In P P In In P P In O La Cu O O La Cu O O La Cu O O La Cu O O La Cu O O La Cu O O La Cu O O La Cu O O La Cu O O La Cu O O La Cu O O La Cu O O La Cu O O La Cu O O La Cu O O La Cu O O La Cu O O La Cu O", "substrate_atoms": 64, "positions_from_the_learned_potential_A": [[-0.0, 0.0, 6.92], [0.0, 5.95, 7.12], [0.0, 2.39, 7.13], [-6.24, 10.4, 8.68], [2.08, 6.24, 8.68], [-2.09, 4.16, 10.17], [2.09, 4.16, 10.17], [-0.0, 0.0, 11.63], [0.0, 4.16, 11.63], [-0.0, 6.24, 13.1], [0.0, 2.08, 13.1], [2.08, 2.08, 14.57], [-2.08, 2.08, 14.57], [-2.08, 4.16, 16.05], [2.08, 4.16, 16.05], [-0.0, 0.0, 17.52], [0.0, 4.16, 17.52], [-0.0, 6.24, 18.99], [0.0, 2.08, 18.99], [2.08, 2.08, 20.46], [-2.08, 2.08, 20.46], [-2.08, 4.16, 21.93], [2.08, 4.16, 21.93], [-0.0, 0.0, 23.4], [0.0, 4.16, 23.4], [-0.02, 6.23, 24.9], [0.0, 2.1, 24.83], [2.1, 2.14, 26.27], [2.1, 6.2, 26.31], [-2.26, 4.06, 27.87], [2.45, 4.18, 27.88], [0.12, 3.82, 28.5], [-4.16, 4.17, 6.92], [-4.16, 10.11, 7.12], [-4.16, 6.55, 7.13], [-2.08, 6.24, 8.68], [-2.08, 10.4, 8.68], [-6.25, 8.32, 10.17], [-2.07, 8.32, 10.17], [-4.16, 4.16, 11.63], [-4.16, 8.32, 11.63], [-4.16, 10.41, 13.1], [-4.16, 6.24, 13.1], [-2.08, 6.24, 14.57], [-2.08, 10.41, 14.57], [-6.24, 8.32, 16.05], [-2.08, 8.32, 16.05], [-4.16, 4.16, 17.52], [-4.16, 8.32, 17.52], [-4.16, 10.41, 18.99], [-4.16, 6.24, 18.99], [-2.08, 6.24, 20.46], [-2.08, 10.41, 20.46], [-6.24, 8.32, 21.93], [-2.08, 8.32, 21.93], [-4.16, 4.16, 23.4], [-4.16, 8.32, 23.4], [-4.14, 10.39, 24.84], [-4.13, 6.24, 24.91], [-2.06, 6.22, 26.46], [-2.09, 10.38, 26.34], [-6.66, 8.38, 27.67], [-1.97, 8.36, 27.99], [-4.38, 8.35, 28.53], [-4.14, 11.83, 46.84], [-0.56, 1.54, 46.31], [-5.32, 10.66, 46.19], [-0.97, 3.91, 45.64], [-0.62, 1.48, 43.98], [-6.64, 9.34, 43.27], [2.37, 4.48, 43.28], [1.2, 3.31, 42.57], [-6.74, 9.24, 40.85], [1.11, 3.22, 40.16], [-7.91, 8.07, 40.16], [0.62, 5.53, 39.48], [1.03, 3.13, 37.74], [-5.0, 10.99, 37.05], [-0.14, 1.97, 37.05], [2.84, 4.98, 36.37], [-5.06, 10.93, 34.62], [2.81, 4.93, 33.97], [-6.2, 9.8, 33.8], [-1.84, 3.0, 33.17], [2.62, 4.63, 31.61], [-7.65, 8.41, 30.75], [1.32, 3.49, 31.1], [0.11, 2.44, 30.22], [1.41, 6.28, 46.84], [-3.34, 4.31, 46.31], [0.23, 5.11, 46.19], [-3.74, 6.69, 45.64], [-3.4, 4.26, 43.98], [-1.09, 3.79, 43.27], [-0.41, 7.25, 43.28], [-1.57, 6.09, 42.57], [-1.19, 3.69, 40.85], [-1.67, 6.0, 40.16], [-2.36, 2.53, 40.16], [-2.15, 8.3, 39.48], [-1.74, 5.91, 37.74], [0.55, 5.44, 37.05], [-2.92, 4.75, 37.05], [0.07, 7.75, 36.37], [0.48, 5.36, 34.62], [0.06, 7.73, 34.0], [-0.66, 4.21, 33.82], [-4.67, 5.81, 33.19], [-0.28, 7.35, 31.69], [-2.24, 2.74, 30.84], [-1.49, 6.11, 31.36], [-2.72, 4.97, 30.83], [-1.37, 9.05, 46.84], [-6.11, 7.09, 46.31], [-2.54, 7.89, 46.19], [-6.52, 9.46, 45.64], [-6.17, 7.03, 43.98], [-3.86, 6.57, 43.27], [-3.18, 10.02, 43.28], [-4.35, 8.86, 42.57], [-3.96, 6.46, 40.85], [-4.44, 8.77, 40.16], [-5.14, 5.3, 40.16], [-4.93, 11.08, 39.48], [-4.52, 8.68, 37.74], [-2.22, 8.22, 37.05], [-5.69, 7.52, 37.05], [-2.7, 10.53, 36.37], [-2.31, 8.16, 34.62], [-2.73, 10.51, 33.97], [-3.46, 7.0, 33.84], [-7.38, 8.65, 33.09], [-3.03, 10.35, 31.6], [-4.92, 5.4, 30.83], [-4.19, 9.04, 31.23], [-5.17, 7.75, 30.46]], "relaxed_positions_A": [[-0.0, 0.0, 6.92], [0.0, 5.95, 7.12], [0.0, 2.39, 7.13], [-6.24, 10.4, 8.68], [2.08, 6.24, 8.68], [-2.09, 4.16, 10.17], [2.09, 4.16, 10.17], [0.0, 0.0, 11.63], [0.0, 4.16, 11.63], [0.0, 6.24, 13.1], [0.0, 2.08, 13.1], [2.08, 2.08, 14.57], [-2.08, 2.08, 14.57], [-2.08, 4.16, 16.05], [2.08, 4.16, 16.05], [0.0, 0.0, 17.52], [0.0, 4.16, 17.52], [0.0, 6.24, 18.99], [0.0, 2.08, 18.99], [2.08, 2.08, 20.46], [-2.08, 2.08, 20.46], [-2.08, 4.16, 21.93], [2.08, 4.16, 21.93], [0.0, 0.0, 23.4], [0.0, 4.16, 23.4], [-0.02, 6.23, 24.9], [0.01, 2.1, 24.83], [2.11, 2.13, 26.26], [2.1, 6.18, 26.31], [-2.27, 4.03, 27.87], [2.45, 4.15, 27.91], [0.1, 3.78, 28.48], [-4.16, 4.17, 6.92], [-4.16, 10.11, 7.12], [-4.16, 6.55, 7.13], [-2.08, 6.24, 8.68], [-2.08, 10.4, 8.68], [-6.25, 8.32, 10.17], [-2.07, 8.32, 10.17], [-4.16, 4.16, 11.63], [-4.16, 8.32, 11.63], [-4.16, 10.41, 13.1], [-4.16, 6.24, 13.1], [-2.08, 6.24, 14.57], [-2.08, 10.41, 14.57], [-6.24, 8.32, 16.05], [-2.08, 8.32, 16.05], [-4.16, 4.16, 17.52], [-4.16, 8.32, 17.52], [-4.16, 10.41, 18.99], [-4.16, 6.24, 18.99], [-2.08, 6.24, 20.46], [-2.08, 10.41, 20.46], [-6.24, 8.32, 21.93], [-2.08, 8.32, 21.93], [-4.16, 4.16, 23.4], [-4.16, 8.32, 23.4], [-4.13, 10.39, 24.84], [-4.13, 6.24, 24.92], [-2.06, 6.2, 26.46], [-2.08, 10.36, 26.35], [-6.65, 8.38, 27.69], [-1.95, 8.34, 28.02], [-4.36, 8.39, 28.53], [-4.1, 11.9, 46.89], [-0.52, 1.61, 46.36], [-5.28, 10.73, 46.24], [-0.93, 3.98, 45.68], [-0.58, 1.55, 44.02], [-6.6, 9.41, 43.31], [2.41, 4.54, 43.32], [1.24, 3.38, 42.62], [-6.7, 9.31, 40.89], [1.15, 3.29, 40.21], [-7.87, 8.14, 40.21], [0.66, 5.6, 39.52], [1.07, 3.2, 37.78], [-4.96, 11.06, 37.1], [-0.1, 2.04, 37.1], [2.88, 5.05, 36.41], [-5.06, 10.96, 34.65], [2.82, 4.96, 33.99], [-6.19, 9.83, 33.83], [-1.84, 3.05, 33.2], [2.59, 4.65, 31.64], [-7.66, 8.41, 30.77], [1.33, 3.5, 31.09], [0.12, 2.45, 30.23], [1.45, 6.35, 46.89], [-3.3, 4.38, 46.36], [0.27, 5.18, 46.24], [-3.7, 6.76, 45.68], [-3.36, 4.32, 44.02], [-1.05, 3.86, 43.31], [-0.37, 7.32, 43.32], [-1.53, 6.16, 42.62], [-1.15, 3.76, 40.89], [-1.63, 6.06, 40.21], [-2.32, 2.59, 40.21], [-2.11, 8.37, 39.52], [-1.7, 5.98, 37.78], [0.59, 5.51, 37.1], [-2.88, 4.82, 37.1], [0.11, 7.82, 36.41], [0.48, 5.39, 34.66], [0.05, 7.74, 34.03], [-0.66, 4.24, 33.87], [-4.66, 5.83, 33.22], [-0.28, 7.35, 31.72], [-2.24, 2.78, 30.87], [-1.51, 6.14, 31.32], [-2.75, 5.02, 30.79], [-1.33, 9.12, 46.89], [-6.07, 7.16, 46.36], [-2.5, 7.96, 46.24], [-6.48, 9.53, 45.68], [-6.13, 7.1, 44.02], [-3.82, 6.64, 43.31], [-3.14, 10.09, 43.32], [-4.31, 8.93, 42.62], [-3.92, 6.53, 40.89], [-4.4, 8.84, 40.21], [-5.1, 5.37, 40.21], [-4.89, 11.15, 39.52], [-4.48, 8.75, 37.78], [-2.18, 8.29, 37.1], [-5.65, 7.59, 37.1], [-2.66, 10.59, 36.41], [-2.32, 8.18, 34.65], [-2.72, 10.55, 34.0], [-3.47, 7.03, 33.87], [-7.37, 8.69, 33.12], [-3.08, 10.36, 31.63], [-4.96, 5.41, 30.86], [-4.21, 9.05, 31.22], [-5.18, 7.75, 30.48]], "largest_force_eV_per_A": 0.03}, "notes_on_the_results": {"warnings": ["InP's bare levels, and so the dipole, are those of its partly filled plane, and may be far from a real surface's. So may the line-up, where the crystals hardly bond."]}, "run_times": ["structure search with the learned potential PET-MAD and D3 (136 atoms): 253 s on 16 vCPUs (AMD EPYC).", "r²SCAN+rVV10 potentials and edges of a bulk crystal in our DFT code, 2 runs (2 to 4 atoms): 9 to 13 s each on 16 vCPUs (Intel Xeon).", "HSE06 band edges of a bulk crystal in our DFT code, 2 runs (2 to 4 atoms): 7 to 19 s each on 16 vCPUs (AMD EPYC, Intel Xeon).", "r²SCAN+rVV10 relaxation of a slab in our DFT code, 5 runs (64 to 136 atoms): 54 to 873 s each on 16 vCPUs (AMD EPYC, Intel Xeon).", "r²SCAN+rVV10 single point of a slab in our DFT code, 5 runs (64 to 136 atoms): 24 to 424 s each on 16 vCPUs (AMD EPYC)."]}